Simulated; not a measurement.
{"material": "Fd-3m TiW(100) [bcc (100)] on Cmc2₁ Mg₂PN₃(100)", "family": "metals on semiconductors and insulators", "design": {"substrate": "Mg2PN3", "film": "TiW", "fit": 1}, "method": "One abrupt interface between two stoichiometric slabs in vacuum, at 0 K, with the film strained to the substrate. Indices are on the axes of each space group's standard setting. Each crystal was relaxed beforehand in r²SCAN+rVV10 in VASP. The learned potential PET-MAD ranked its faces and endings, and with D3 chose the arrangement, and but for magnetic metals and some other magnets set the film's thinning and inner displacements and each slab's far face, which DFT holds as they are. r²SCAN+rVV10 in our DFT code (PAW, 480 eV, dipole correction) relaxed up to 6 Å on each side of the interface, and the same atoms of each slab alone, for up to three pairs of endings. The values are those of the pair with the highest work of separation less the cost of its two cuts, which is the potential's less what the bare slabs gain in DFT. Band edges are those of the unstrained bulk crystals in HSE06, plus any spin–orbit shift from r²SCAN in VASP, lined up by the atoms' potentials in each slab's middle, and followed to the interface along any field there.", "check_against_measurements": {"summary": "The barriers were compared with published measurements on 249 pairs, whatever face was measured and with a pair's two barriers related by its measured gap, and were 0.45 eV off for electrons and 0.53 for holes (root mean square), with the largest misses on wide gaps. Their differences between two substrates under one metal beat predicting none, though for electrons only narrowly without the gaps of over 5 eV, but those between two metals on one substrate didn't: they were 0.44 eV off against 0.38, though 70% of those measured at 0.2 eV or more had the right sign. The works were compared with those of 62 pairs, mostly from liquid drops on ceramics or glass and then raised by 28% (the median by which the solid metals' calculated surface energies exceed their liquids' measured surface tensions), and were 0.76 J/m² too high on average, most of all on nitrides, SiC and diamond, and their differences were worse than predicting none (1.04 against 0.54 J/m²). The dipole is unchecked. Where two metals' barriers were calculated to differ by 0.65 eV or more, the measured difference was typically a third of that, so a ranking of metals is the calculation's, and may not hold in real contacts. The 25 electron barriers that were calculated at 0.6 eV or less, with 1.5 eV or more for holes, were 0.5 eV too low on average. About a fifth of the library was added after this comparison: most of its magnets, ordered alloys and semimetals, every crystal of over 24 atoms, and those with Pr, Nd or a noble gas. Eleven electron barriers with those metals, seven of them Cr's, were then 0.77 eV off, or 0.43 without Cr on BN, which was 2.2 eV too low. Three more were stopped unfinished.", "properties": {"electron barrier": {"bar": "missed, with an error in a change of substrate of 0.63 eV, against a bar of 0.40 and 1.31 for predicting no change", "least_change_taken_as_resolved": "0.65 eV"}, "hole barrier": {"bar": "missed, with an error in a change of substrate of 0.80 eV, against a bar of 0.40 and 1.71 for predicting no change", "least_change_taken_as_resolved": "0.8 eV"}}, "failed": {"a barrier's change between two metals on one substrate": "an error of 0.44 eV, against a bar of 0.40 and 0.38 for predicting no change", "work of separation": "an error in a change of 1.04 J/m², against a bar of 0.45 and 0.54 for predicting no change"}}, "known_limit": "Against measurements of liquid metals on crystals with a gap, this method's works of separation did worse than predicting no change. They are those of ideal, clean faces, and can be many times the measured ones, above all on diamond, SiC and nitrides.", "warnings": ["TiW is a small ordered cell, which stands for a crystal whose mixed atoms are usually disordered.", "Nothing tests how far the two crystals would react in time, or whether this interface could be grown. Other faces, endings or oxygen contents can give very different values."], "substrate": {"formula": "Mg2PN3", "space_group": "Cmc2_1", "lattice_lengths_A": [9.699, 5.637, 4.687], "face": "(100)", "cells_in_the_ending": 1, "outer_planes_before_relaxing": "Mg₂N₂, P₂N₂ at 1.6 Å, Mg₂N₂ at 3.1 Å", "on_the_relaxed_bare_face": "each element's outermost atom lies at a depth of 0.0 Å for Mg, 0.1 Å for N and 1.5 Å for P", "hse06_gap_eV": 5.15, "r2scan_rvv10_gap_without_spin_orbit_coupling_eV": 4.32, "spin_orbit_coupling_included": false, "bare_ionisation_energy_eV": 4.45, "bare_electron_affinity_eV": -0.7}, "film": {"formula": "TiW", "space_group": "Fd-3m", "lattice_lengths_A": [6.341, 6.341, 6.341], "face": "(100)", "cells_in_the_ending": 1, "outer_planes_before_relaxing": "TiW, TiW at 1.6 Å", "on_the_relaxed_bare_face": "each element's outermost atom lies at a depth of 0.0 Å for Ti and 0.2 Å for W", "note": "The lattice lengths are the unstrained crystal's, and the bare levels the strained film's.", "bare_work_function_eV": 3.72}, "fit": "5 cells of TiW(100) on 4 of Mg₂PN₃(100), with [011] along [001], in 105.7 Å² and 272 atoms; the film is strained by +4.5% and +0.6% in the plane and −3.2% along its normal", "values": {"electron_barrier_eV": 2.25, "hole_barrier_eV": 2.9, "work_of_separation_J_per_m2": 2.24, "shortest_distance_across_A": 2.05, "interface_dipole_eV": 2.18}, "standard_errors": {}, "definitions": {"electron_barrier_eV": "The substrate's conduction edge less the Fermi level.", "hole_barrier_eV": "The Fermi level less the substrate's valence edge.", "work_of_separation_J_per_m2": "The energy to part the interface into two relaxed slabs, with the film still strained.", "shortest_distance_across_A": "The shortest distance between an atom of the substrate and one of the film.", "interface_dipole_eV": "How far joining raises the film's levels against the substrate's, from where a common vacuum level puts them."}, "search": ["the learned potential PET-MAD, with D3's dispersion, relaxed 32 placings, and has a work of separation of 2.49 J/m² for this one", "Mg₂PN₃ ends, before relaxing and in one cell of its face, in Mg₂N₂, P₂N₂ at 1.6 Å, Mg₂N₂ at 3.1 Å", "TiW ends, before relaxing and in one cell of its face, in TiW, TiW at 1.6 Å", "TiW's indices are on its ordered cell's axes, and its (100) is the (100) face of its parent bcc"], "other_endings": [], "bonding": "shortest distance across 2.05 Å (Ti–N, the film's atom first); contacts within 1.17 times their covalent radii and 0.7 Å of both atoms' shortest: Ti–N 3.8 per nm² at 2.05–2.12 Å, W–N 3.8 per nm² at 2.16–2.30 Å, Ti–Mg 8.5 per nm² at 2.74–3.40 Å, W–Mg 11.4 per nm² at 2.77–3.34 Å", "structure": {"cell_A": [[4.687, 0.0, 0.0], [0.0, 22.548, 0.0], [0.0, 0.0, 43.2]], "symbols": "Mg Mg N N P P N N N N Mg Mg Mg Mg N N P P N N N N Mg Mg Mg Mg N N P P N N N N Mg Mg Mg Mg N N P P N N N N Mg Mg Mg Mg N N P P N N N N Mg Mg Mg Mg N N P P N N N N Mg Mg Mg Mg N N P P N N N N Mg Mg Mg Mg N N P P N N N N Mg Mg Mg Mg N N P P N N N N Mg Mg Mg Mg N N P P N N N N Mg Mg Mg Mg N N P P N N N N Mg Mg Mg Mg N N P P N N N N Mg Mg Mg Mg N N P P N N N N Mg Mg Mg Mg N N P P N N N N Mg Mg Mg Mg N N P P N N N N Mg Mg Mg Mg N N P P N N N N Mg Mg Ti W Ti W Ti W Ti W Ti W Ti W Ti W Ti W Ti W Ti W Ti W Ti W Ti W Ti W Ti W Ti W Ti W Ti W Ti W Ti W Ti W Ti W Ti W Ti W Ti W Ti W Ti W Ti W Ti W Ti W Ti W Ti W Ti W Ti W Ti W Ti W Ti W Ti W Ti W Ti W", "substrate_atoms": 192, "positions_from_the_learned_potential_A": [[2.38, 1.9, 6.51], [0.04, 3.74, 6.51], [4.47, 1.73, 6.61], [2.13, 3.91, 6.62], [2.45, 4.71, 7.98], [0.1, 0.93, 7.98], [4.11, 5.02, 8.01], [1.77, 0.61, 8.01], [2.11, 3.92, 9.37], [4.46, 1.71, 9.37], [4.68, 3.76, 9.6], [2.33, 1.88, 9.6], [2.34, 4.7, 11.27], [4.68, 0.94, 11.27], [4.45, 4.53, 11.5], [2.11, 1.11, 11.5], [2.44, 1.91, 12.86], [0.1, 3.73, 12.86], [4.11, 2.2, 12.86], [1.76, 3.44, 12.86], [2.11, 1.11, 14.22], [4.45, 4.53, 14.22], [4.68, 0.94, 14.44], [2.34, 4.7, 14.44], [2.34, 1.88, 16.12], [4.68, 3.75, 16.12], [4.45, 1.71, 16.34], [2.11, 3.93, 16.34], [2.44, 4.72, 17.71], [0.1, 0.91, 17.71], [4.11, 5.02, 17.71], [1.76, 0.62, 17.71], [2.11, 3.93, 19.07], [4.45, 1.71, 19.07], [0.0, 3.75, 19.29], [2.34, 1.89, 19.25], [2.38, 4.61, 20.99], [4.65, 1.01, 20.98], [4.48, 4.46, 21.28], [2.08, 1.18, 21.17], [2.41, 1.88, 22.58], [0.15, 3.68, 22.66], [4.08, 2.17, 22.66], [1.8, 3.42, 22.64], [1.98, 0.95, 23.87], [4.61, 4.52, 24.06], [4.3, 0.77, 24.19], [2.57, 4.79, 24.11], [2.38, 7.53, 6.51], [0.04, 9.38, 6.51], [4.47, 7.37, 6.61], [2.13, 9.55, 6.62], [2.45, 10.34, 7.98], [0.1, 6.57, 7.98], [4.11, 10.66, 8.01], [1.77, 6.25, 8.01], [2.11, 9.56, 9.37], [4.46, 7.35, 9.37], [4.68, 9.4, 9.6], [2.33, 7.51, 9.6], [2.34, 10.34, 11.27], [4.68, 6.57, 11.27], [4.45, 10.16, 11.5], [2.11, 6.75, 11.5], [2.44, 7.54, 12.86], [0.1, 9.37, 12.86], [4.11, 7.84, 12.86], [1.76, 9.08, 12.86], [2.11, 6.75, 14.22], [4.45, 10.16, 14.22], [4.68, 6.57, 14.44], [2.34, 10.34, 14.44], [2.34, 7.52, 16.12], [4.68, 9.39, 16.12], [4.45, 7.35, 16.34], [2.11, 9.56, 16.34], [2.44, 10.36, 17.71], [0.1, 6.55, 17.71], [4.11, 10.65, 17.71], [1.76, 6.26, 17.71], [2.11, 9.56, 19.07], [4.45, 7.35, 19.07], [0.02, 9.4, 19.28], [2.37, 7.51, 19.27], [2.42, 10.43, 20.92], [0.08, 6.48, 20.9], [4.54, 10.26, 21.18], [2.19, 6.65, 21.15], [2.61, 7.53, 22.43], [0.28, 9.33, 22.42], [4.27, 7.82, 22.38], [1.94, 9.06, 22.38], [2.34, 6.83, 23.87], [0.03, 9.97, 23.89], [0.23, 6.87, 24.15], [2.58, 10.01, 24.17], [2.38, 13.17, 6.51], [0.04, 15.02, 6.51], [4.47, 13.0, 6.61], [2.13, 15.18, 6.62], [2.45, 15.98, 7.98], [0.1, 12.21, 7.98], [4.11, 16.3, 8.01], [1.77, 11.89, 8.01], [2.11, 15.2, 9.37], [4.46, 12.99, 9.37], [4.68, 15.04, 9.6], [2.33, 13.15, 9.6], [2.34, 15.97, 11.27], [4.68, 12.21, 11.27], [4.45, 15.8, 11.5], [2.11, 12.38, 11.5], [2.44, 13.18, 12.86], [0.1, 15.01, 12.86], [4.11, 13.47, 12.86], [1.76, 14.71, 12.86], [2.11, 12.38, 14.22], [4.45, 15.8, 14.22], [4.68, 12.21, 14.44], [2.34, 15.97, 14.44], [2.34, 13.16, 16.12], [4.68, 15.03, 16.12], [4.45, 12.98, 16.34], [2.11, 15.2, 16.34], [2.44, 16.0, 17.71], [0.1, 12.19, 17.71], [4.11, 16.29, 17.71], [1.76, 11.89, 17.71], [2.11, 15.2, 19.07], [4.45, 12.98, 19.07], [4.67, 15.03, 19.27], [2.34, 13.16, 19.28], [2.3, 15.88, 21.0], [0.03, 12.31, 21.0], [4.43, 15.72, 21.21], [2.14, 12.47, 21.27], [2.49, 13.2, 22.68], [0.07, 15.03, 22.63], [4.14, 13.48, 22.7], [1.74, 14.73, 22.74], [2.2, 12.33, 24.03], [4.37, 15.96, 23.92], [0.17, 12.02, 24.1], [2.0, 16.23, 24.16], [2.38, 18.81, 6.51], [0.04, 20.65, 6.51], [4.47, 18.64, 6.61], [2.13, 20.82, 6.62], [2.45, 21.62, 7.98], [0.1, 17.84, 7.98], [4.11, 21.94, 8.01], [1.77, 17.53, 8.01], [2.11, 20.84, 9.37], [4.46, 18.62, 9.37], [4.68, 20.67, 9.6], [2.33, 18.79, 9.6], [2.34, 21.61, 11.27], [4.68, 17.85, 11.27], [4.45, 21.44, 11.5], [2.11, 18.02, 11.5], [2.44, 18.82, 12.86], [0.1, 20.64, 12.86], [4.11, 19.11, 12.86], [1.76, 20.35, 12.86], [2.11, 18.02, 14.22], [4.45, 21.44, 14.22], [4.68, 17.85, 14.44], [2.34, 21.61, 14.44], [2.34, 18.79, 16.12], [4.68, 20.67, 16.12], [4.45, 18.62, 16.34], [2.11, 20.84, 16.34], [2.44, 21.63, 17.71], [0.1, 17.82, 17.71], [4.11, 21.93, 17.71], [1.76, 17.53, 17.71], [2.11, 20.84, 19.07], [4.45, 18.62, 19.07], [4.66, 20.67, 19.27], [2.31, 18.78, 19.28], [2.28, 21.7, 20.91], [4.62, 17.76, 20.93], [4.34, 21.54, 21.14], [2.0, 17.91, 21.17], [2.3, 18.86, 22.42], [4.64, 20.64, 22.41], [3.96, 19.12, 22.35], [1.62, 20.36, 22.34], [1.92, 18.27, 23.89], [4.27, 21.28, 23.86], [4.35, 18.2, 24.18], [1.98, 21.33, 24.16], [3.5, 5.11, 36.69], [1.14, 2.86, 36.48], [3.49, 2.86, 35.2], [1.15, 5.11, 35.17], [1.14, 2.86, 33.62], [3.49, 5.11, 33.6], [1.15, 5.11, 32.07], [3.49, 2.86, 32.06], [3.42, 5.12, 30.55], [1.14, 2.85, 30.57], [3.49, 2.84, 29.02], [0.98, 5.14, 29.05], [1.17, 2.9, 27.6], [3.16, 5.16, 27.47], [0.63, 4.87, 26.03], [3.6, 2.96, 26.09], [3.5, 0.6, 36.69], [1.14, 20.89, 36.48], [3.49, 20.89, 35.2], [1.15, 0.6, 35.17], [1.14, 20.9, 33.62], [3.49, 0.6, 33.6], [1.15, 0.6, 32.07], [3.49, 20.9, 32.06], [3.57, 0.58, 30.54], [1.29, 20.88, 30.5], [3.78, 20.88, 28.92], [1.32, 0.59, 29.0], [1.6, 20.98, 27.28], [3.87, 0.6, 27.38], [1.78, 1.04, 25.88], [4.1, 20.89, 25.96], [3.5, 18.64, 36.69], [1.14, 16.39, 36.48], [3.49, 16.38, 35.2], [1.15, 18.64, 35.17], [1.14, 16.39, 33.62], [3.49, 18.64, 33.6], [1.15, 18.64, 32.07], [3.49, 16.39, 32.06], [3.62, 18.65, 30.52], [1.23, 16.4, 30.53], [3.66, 16.42, 28.98], [1.41, 18.64, 28.95], [1.45, 16.32, 27.39], [3.98, 18.61, 27.3], [1.84, 18.64, 25.88], [3.99, 16.16, 26.05], [3.5, 14.13, 36.69], [1.14, 11.88, 36.48], [3.49, 11.87, 35.2], [1.15, 14.13, 35.17], [1.14, 11.88, 33.62], [3.49, 14.13, 33.6], [1.15, 14.13, 32.07], [3.49, 11.88, 32.06], [3.49, 14.13, 30.55], [1.06, 11.86, 30.55], [3.31, 11.83, 29.01], [1.14, 14.12, 29.06], [0.82, 11.88, 27.45], [3.49, 14.1, 27.5], [1.19, 14.03, 25.89], [2.96, 12.0, 26.1], [3.5, 9.62, 36.69], [1.14, 7.37, 36.48], [3.49, 7.36, 35.2], [1.15, 9.62, 35.17], [1.14, 7.37, 33.62], [3.49, 9.62, 33.6], [1.15, 9.62, 32.07], [3.49, 7.37, 32.06], [3.36, 9.61, 30.54], [1.01, 7.38, 30.54], [3.21, 7.4, 28.97], [0.87, 9.61, 28.99], [0.7, 7.31, 27.36], [2.97, 9.61, 27.35], [0.35, 9.57, 25.88], [2.8, 7.34, 25.97]], "relaxed_positions_A": [[2.38, 1.9, 6.51], [0.04, 3.74, 6.51], [4.47, 1.73, 6.61], [2.13, 3.91, 6.62], [2.45, 4.71, 7.98], [0.1, 0.93, 7.98], [4.11, 5.02, 8.01], [1.77, 0.61, 8.01], [2.11, 3.92, 9.37], [4.46, 1.71, 9.37], [4.68, 3.76, 9.6], [2.33, 1.88, 9.6], [2.34, 4.7, 11.27], [4.68, 0.94, 11.27], [4.45, 4.53, 11.5], [2.11, 1.11, 11.5], [2.44, 1.91, 12.86], [0.1, 3.73, 12.86], [4.11, 2.2, 12.86], [1.76, 3.44, 12.86], [2.11, 1.11, 14.22], [4.45, 4.53, 14.22], [4.68, 0.94, 14.44], [2.34, 4.7, 14.44], [2.34, 1.88, 16.12], [4.68, 3.75, 16.12], [4.45, 1.71, 16.34], [2.11, 3.93, 16.34], [2.44, 4.72, 17.71], [0.1, 0.91, 17.71], [4.11, 5.02, 17.71], [1.76, 0.62, 17.71], [2.11, 3.93, 19.07], [4.45, 1.71, 19.07], [-0.0, 3.74, 19.3], [2.33, 1.89, 19.28], [2.37, 4.62, 21.01], [4.64, 1.02, 21.02], [4.48, 4.45, 21.25], [2.09, 1.19, 21.21], [2.41, 1.89, 22.62], [0.15, 3.72, 22.66], [4.08, 2.2, 22.71], [1.8, 3.44, 22.67], [2.01, 0.97, 23.92], [4.62, 4.64, 23.99], [4.3, 0.8, 24.26], [2.54, 4.79, 24.21], [2.38, 7.53, 6.51], [0.04, 9.38, 6.51], [4.47, 7.37, 6.61], [2.13, 9.55, 6.62], [2.45, 10.34, 7.98], [0.1, 6.57, 7.98], [4.11, 10.66, 8.01], [1.77, 6.25, 8.01], [2.11, 9.56, 9.37], [4.46, 7.35, 9.37], [4.68, 9.4, 9.6], [2.33, 7.51, 9.6], [2.34, 10.34, 11.27], [4.68, 6.57, 11.27], [4.45, 10.16, 11.5], [2.11, 6.75, 11.5], [2.44, 7.54, 12.86], [0.1, 9.37, 12.86], [4.11, 7.84, 12.86], [1.76, 9.08, 12.86], [2.11, 6.75, 14.22], [4.45, 10.16, 14.22], [4.68, 6.57, 14.44], [2.34, 10.34, 14.44], [2.34, 7.52, 16.12], [4.68, 9.39, 16.12], [4.45, 7.35, 16.34], [2.11, 9.56, 16.34], [2.44, 10.36, 17.71], [0.1, 6.55, 17.71], [4.11, 10.65, 17.71], [1.76, 6.26, 17.71], [2.11, 9.56, 19.07], [4.45, 7.35, 19.07], [0.01, 9.4, 19.29], [2.36, 7.51, 19.29], [2.4, 10.43, 20.94], [0.06, 6.48, 20.93], [4.52, 10.25, 21.18], [2.18, 6.66, 21.16], [2.59, 7.53, 22.45], [0.25, 9.34, 22.44], [4.24, 7.82, 22.39], [1.91, 9.06, 22.4], [2.31, 6.83, 23.87], [-0.01, 10.0, 23.9], [0.19, 6.83, 24.17], [2.51, 10.06, 24.17], [2.38, 13.17, 6.51], [0.04, 15.02, 6.51], [4.47, 13.0, 6.61], [2.13, 15.18, 6.62], [2.45, 15.98, 7.98], [0.1, 12.21, 7.98], [4.11, 16.3, 8.01], [1.77, 11.89, 8.01], [2.11, 15.2, 9.37], [4.46, 12.99, 9.37], [4.68, 15.04, 9.6], [2.33, 13.15, 9.6], [2.34, 15.97, 11.27], [4.68, 12.21, 11.27], [4.45, 15.8, 11.5], [2.11, 12.38, 11.5], [2.44, 13.18, 12.86], [0.1, 15.01, 12.86], [4.11, 13.47, 12.86], [1.76, 14.71, 12.86], [2.11, 12.38, 14.22], [4.45, 15.8, 14.22], [4.68, 12.21, 14.44], [2.34, 15.97, 14.44], [2.34, 13.16, 16.12], [4.68, 15.03, 16.12], [4.45, 12.98, 16.34], [2.11, 15.2, 16.34], [2.44, 16.0, 17.71], [0.1, 12.19, 17.71], [4.11, 16.29, 17.71], [1.76, 11.89, 17.71], [2.11, 15.2, 19.07], [4.45, 12.98, 19.07], [4.67, 15.02, 19.28], [2.34, 13.16, 19.3], [2.29, 15.89, 21.02], [0.01, 12.31, 21.02], [4.42, 15.72, 21.21], [2.13, 12.47, 21.27], [2.47, 13.2, 22.69], [0.05, 15.03, 22.64], [4.12, 13.48, 22.71], [1.72, 14.73, 22.74], [2.18, 12.31, 24.02], [4.35, 15.97, 23.92], [0.13, 12.04, 24.17], [2.01, 16.17, 24.22], [2.38, 18.81, 6.51], [0.04, 20.65, 6.51], [4.47, 18.64, 6.61], [2.13, 20.82, 6.62], [2.45, 21.62, 7.98], [0.1, 17.84, 7.98], [4.11, 21.94, 8.01], [1.77, 17.53, 8.01], [2.11, 20.84, 9.37], [4.46, 18.62, 9.37], [4.68, 20.67, 9.6], [2.33, 18.79, 9.6], [2.34, 21.61, 11.27], [4.68, 17.85, 11.27], [4.45, 21.44, 11.5], [2.11, 18.02, 11.5], [2.44, 18.82, 12.86], [0.1, 20.64, 12.86], [4.11, 19.11, 12.86], [1.76, 20.35, 12.86], [2.11, 18.02, 14.22], [4.45, 21.44, 14.22], [4.68, 17.85, 14.44], [2.34, 21.61, 14.44], [2.34, 18.79, 16.12], [4.68, 20.67, 16.12], [4.45, 18.62, 16.34], [2.11, 20.84, 16.34], [2.44, 21.63, 17.71], [0.1, 17.82, 17.71], [4.11, 21.93, 17.71], [1.76, 17.53, 17.71], [2.11, 20.84, 19.07], [4.45, 18.62, 19.07], [4.65, 20.67, 19.29], [2.3, 18.79, 19.3], [2.28, 21.7, 20.94], [4.61, 17.77, 20.95], [4.35, 21.54, 21.15], [2.01, 17.93, 21.17], [2.31, 18.85, 22.44], [4.65, 20.64, 22.44], [3.97, 19.12, 22.39], [1.63, 20.36, 22.38], [1.94, 18.22, 23.89], [4.29, 21.3, 23.87], [4.37, 18.14, 24.19], [2.0, 21.36, 24.19], [3.46, 5.06, 36.72], [1.1, 2.8, 36.51], [3.45, 2.8, 35.23], [1.11, 5.06, 35.21], [1.1, 2.8, 33.66], [3.45, 5.06, 33.63], [1.11, 5.06, 32.11], [3.45, 2.81, 32.1], [3.37, 5.09, 30.55], [1.11, 2.8, 30.61], [3.46, 2.8, 29.05], [0.89, 5.11, 29.07], [1.11, 2.82, 27.65], [3.0, 5.19, 27.49], [0.46, 4.75, 26.04], [3.46, 2.85, 26.27], [3.46, 0.55, 36.72], [1.1, 20.84, 36.51], [3.45, 20.84, 35.23], [1.11, 0.55, 35.21], [1.1, 20.84, 33.66], [3.45, 0.55, 33.63], [1.11, 0.55, 32.11], [3.45, 20.84, 32.1], [3.52, 0.51, 30.54], [1.26, 20.82, 30.54], [3.78, 20.76, 28.96], [1.3, 0.51, 29.05], [1.61, 20.93, 27.31], [3.88, 0.46, 27.46], [1.74, 0.97, 25.98], [4.13, 20.82, 25.98], [3.46, 18.59, 36.72], [1.1, 16.33, 36.51], [3.45, 16.33, 35.23], [1.11, 18.59, 35.21], [1.1, 16.33, 33.66], [3.45, 18.59, 33.63], [1.11, 18.59, 32.11], [3.45, 16.33, 32.1], [3.57, 18.6, 30.57], [1.22, 16.35, 30.57], [3.69, 16.42, 29.02], [1.41, 18.59, 28.96], [1.51, 16.29, 27.42], [4.0, 18.55, 27.31], [1.85, 18.63, 25.9], [4.05, 16.1, 26.09], [3.46, 14.08, 36.72], [1.1, 11.82, 36.51], [3.45, 11.82, 35.23], [1.11, 14.08, 35.21], [1.1, 11.82, 33.66], [3.45, 14.08, 33.63], [1.11, 14.08, 32.11], [3.45, 11.82, 32.1], [3.45, 14.09, 30.57], [1.0, 11.81, 30.58], [3.22, 11.74, 29.06], [1.12, 14.09, 29.09], [0.73, 11.81, 27.5], [3.48, 14.08, 27.59], [1.15, 13.98, 26.0], [2.9, 12.0, 26.19], [3.46, 9.57, 36.72], [1.1, 7.31, 36.51], [3.45, 7.31, 35.23], [1.11, 9.57, 35.21], [1.1, 7.31, 33.66], [3.45, 9.57, 33.63], [1.11, 9.57, 32.11], [3.45, 7.31, 32.1], [3.33, 9.56, 30.59], [0.95, 7.34, 30.56], [3.13, 7.4, 28.98], [0.8, 9.55, 29.0], [0.59, 7.25, 27.35], [2.9, 9.59, 27.36], [0.29, 9.52, 25.89], [2.69, 7.35, 25.97]], "largest_force_eV_per_A": 0.117}, "run_times": ["structure search with the learned potential PET-MAD and D3 (272 atoms): 845 s on 16 vCPUs (AMD EPYC).", "r²SCAN+rVV10 potentials and edges of a bulk crystal in our DFT code (12 atoms): 14 s on 16 vCPUs (Intel Xeon).", "HSE06 band edges of a bulk crystal in our DFT code (12 atoms): 14 s on 16 vCPUs (AMD EPYC).", "r²SCAN+rVV10 relaxation of a slab in our DFT code (272 atoms): 10,090 s on 16 vCPUs (Intel Xeon).", "r²SCAN+rVV10 relaxation of a slab in our DFT code, 3 runs (80 to 272 atoms): 384 to 4,106 s each on 16 vCPUs (Intel Xeon).", "r²SCAN+rVV10 single point of a slab in our DFT code (272 atoms): 503 s on 60 vCPUs (Intel Xeon).", "r²SCAN+rVV10 single point of a slab in our DFT code, 2 runs (80 to 192 atoms): 218 to 249 s each on 16 vCPUs (Intel Xeon)."]}